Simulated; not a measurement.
{"formula": "Pb3P6O6N8", "space_group": "P-3", "property": "Bader charges", "method": {"name": "r²SCAN, with Bader's analysis of the density", "program": "our DFT code", "known_error": "In our tests on over 100 crystals, our DFT code's and VASP's mean charges of an element differed by 0.01 e in the median, and by about 0.3 e at most, in perchlorates, where our DFT code's match a calculation with all the electrons."}, "notes": ["A Bader charge is not an oxidation state: in a salt it's usually smaller, and in an alloy it also counts how the atoms share the space.", "Our own script averages the atoms' charges, and gives any maximum of the density on a bond between two like atoms of a non-metal or metalloid to those atoms.", "The values leave out spin–orbit coupling.", "The remaining notes are on the crystal's structure and ground state.", "The gap in r²SCAN is typically 20 to 30% too narrow, by our tests.", "With spin–orbit coupling a gap in r²SCAN is usually too narrow, so it needn't be nearer the real one than the gap without."], "values": {"mean_charges_e": {"Pb": 1.52, "P": 3.7, "O": -1.53, "N": -2.2}, "mean_basin_volumes_Å3": {"Pb": 21.1, "P": 3.2, "O": 14.4, "N": 14.5}}, "structure": {"cell": {"a": 7.348, "c": 6.094}, "sites": [["Pb", "1a", 0, 0, 0], ["Pb", "2d", "1/3", "2/3", 0.1154], ["P", "6g", 0.1779, 0.399, 0.6091], ["O", "6g", 0.0777, 0.365, 0.8368], ["N", "2d", "1/3", "2/3", 0.58], ["N", "6g", 0.0271, 0.3313, 0.398]], "relaxed_in": "r²SCAN", "starting_structure": "a guess, made by putting other elements into another crystal's structure, and relaxing or resizing it with learned potentials"}, "ground_state": {"method": "r²SCAN", "program": "our DFT code", "energy_above_hull_meV_per_atom": 0, "magnetic_order": "none"}, "run_times": {"this_property": ["Our DFT code, r²SCAN single point with Bader charges (23 atoms, 150 k-points): 9 s on 16 vCPUs (AMD EPYC)."]}}